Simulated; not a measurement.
{"series": "Light impurities in V₂AlC, at Al vacancies", "what_changes": "the guest", "about": "These values are gathered from the members' own records, and the series may have further members that aren't given here. A pair of members is compared in the methods that have both. The methods disagree on it if two put it in opposite orders, each by more than any stated margin, and it's otherwise too close to tell if one is within that margin. Signs are counted likewise. A percentage is null where the mean size is within the margin. Agreement between methods doesn't show that they're right.", "quantities": [{"quantity": "the static solution energy from the guest's element, with the removed atom going to its own pure element, in eV", "methods_and_checks": ["Calculated in VASP, in an ideal crystal, at r²SCAN's structures, which began from learned potentials' searches. The other methods are single points. We found no sound measurement for this sort of guest and host, so these values are unchecked."], "members": [{"member": "H", "note": "The guest's element is taken as H₂ gas.", "r²SCAN": 2.22, "r²SCAN+rVV10": 2.27, "PBEsol": 2.05, "RPBE": 2.12}, {"member": "B", "note": "The guest's element is taken as α-rhombohedral B.", "r²SCAN": 2.24, "r²SCAN+rVV10": 2.2, "PBEsol": 2.1, "RPBE": 2.14}, {"member": "N", "note": "The guest's element is taken as N₂ gas.", "r²SCAN": 2.03, "r²SCAN+rVV10": 1.98, "PBEsol": 1.88, "RPBE": 2.22}, {"member": "O", "note": "The guest's element is taken as O₂ gas.", "r²SCAN": -0.7, "r²SCAN+rVV10": -0.72, "PBEsol": -0.62, "RPBE": -0.35}, {"member": "F", "note": "The guest's element is taken as F₂ gas.", "r²SCAN": -0.44, "r²SCAN+rVV10": -0.45, "PBEsol": -0.33, "RPBE": -0.17}, {"member": "Cl", "note": "The guest's element is taken as Cl₂ gas.", "r²SCAN": 2.5, "r²SCAN+rVV10": 2.36, "PBEsol": 2.01, "RPBE": 2.49}], "agreement": {"margin": 0.03, "all methods": {"on_each_member's_sign": {"agree": 6, "disagree": 0}, "on_each_pair's_order": {"agree": 10, "disagree": 5}}, "r²SCAN+rVV10 against r²SCAN": {"on_each_member's_sign": {"agree": 6, "disagree": 0}, "on_each_pair's_order": {"agree": 14, "disagree": 0, "too_close_to_tell": 1}, "mean_difference": -0.035, "mean_absolute_difference_as_percent_of_the_mean_size": 3.1, "mean_absolute_difference_in_changes_between_members_as_percent_of_their_mean_size": 4.5}, "PBEsol against r²SCAN": {"on_each_member's_sign": {"agree": 6, "disagree": 0}, "on_each_pair's_order": {"agree": 12, "disagree": 2, "too_close_to_tell": 1}, "mean_difference": -0.127, "mean_absolute_difference_as_percent_of_the_mean_size": 11.3, "mean_absolute_difference_in_changes_between_members_as_percent_of_their_mean_size": 15.5}, "RPBE against r²SCAN": {"on_each_member's_sign": {"agree": 6, "disagree": 0}, "on_each_pair's_order": {"agree": 12, "disagree": 2, "too_close_to_tell": 1}, "mean_difference": 0.1, "mean_absolute_difference_as_percent_of_the_mean_size": 10.1, "mean_absolute_difference_in_changes_between_members_as_percent_of_their_mean_size": 14.7}}}, {"quantity": "the static binding energy of an interstitial guest to the vacancy, positive where they attract, in eV", "methods_and_checks": ["Calculated in VASP, in an ideal crystal, at r²SCAN's structures, which began from learned potentials' searches. The other methods are single points. We found no sound measurement for this sort of guest and host, so these values are unchecked."], "members": [{"member": "H", "r²SCAN": 1.09, "r²SCAN+rVV10": 1.1, "PBEsol": 1.02, "RPBE": 1.03}, {"member": "B", "r²SCAN": 2.61, "r²SCAN+rVV10": 2.73, "PBEsol": 2.7, "RPBE": 2.35}, {"member": "N", "r²SCAN": 0.21, "r²SCAN+rVV10": 0.23, "PBEsol": 0.29, "RPBE": 0.26}, {"member": "O", "r²SCAN": 0.39, "r²SCAN+rVV10": 0.4, "PBEsol": 0.42, "RPBE": 0.44}, {"member": "F", "r²SCAN": 1.47, "r²SCAN+rVV10": 1.5, "PBEsol": 1.55, "RPBE": 1.49}, {"member": "Cl", "r²SCAN": 3.75, "r²SCAN+rVV10": 3.84, "PBEsol": 3.96, "RPBE": 3.65}], "agreement": {"margin": 0.03, "all methods": {"on_each_member's_sign": {"agree": 6, "disagree": 0}, "on_each_pair's_order": {"agree": 15, "disagree": 0}}, "r²SCAN+rVV10 against r²SCAN": {"on_each_member's_sign": {"agree": 6, "disagree": 0}, "on_each_pair's_order": {"agree": 15, "disagree": 0}, "mean_difference": 0.0467, "mean_absolute_difference_as_percent_of_the_mean_size": 2.9, "mean_absolute_difference_in_changes_between_members_as_percent_of_their_mean_size": 3.2}, "PBEsol against r²SCAN": {"on_each_member's_sign": {"agree": 6, "disagree": 0}, "on_each_pair's_order": {"agree": 15, "disagree": 0}, "mean_difference": 0.07, "mean_absolute_difference_as_percent_of_the_mean_size": 5.9, "mean_absolute_difference_in_changes_between_members_as_percent_of_their_mean_size": 6.4}, "RPBE against r²SCAN": {"on_each_member's_sign": {"agree": 6, "disagree": 0}, "on_each_pair's_order": {"agree": 15, "disagree": 0}, "mean_difference": -0.05, "mean_absolute_difference_as_percent_of_the_mean_size": 5.7, "mean_absolute_difference_in_changes_between_members_as_percent_of_their_mean_size": 8.4}}}]}